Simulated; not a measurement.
{"reaction": "Ti(CH3)Cl3 + (CH3)3CNH2 → Ti((CH3)3CNH)(CH3)Cl2 + HCl", "what": "Protolysis in the gas: the (CH3)3CNH of (CH3)3CNH2 takes the place of Cl on Ti, and that leaves with its H.", "about": "One reaction of two uncharged molecules in the gas. The first is a precursor for atomic layer or chemical vapour deposition, a fragment of one or the product of its earlier exchanges, and the other a co-reactant, etchant, by-product or radical that it may meet. Such reactions run where doses overlap, and are only analogues of those on a surface. The reaction was listed by rule, so the same pair may react faster in another way, and its molecules may never have been made. Each is taken as a monomer, though some, such as BH3 and many of Al's, dimerise. Formulas show which atoms are joined, and no multiple bonds.", "method": {"program": "PySCF 2.15.1, in Gaussian basis sets with density fitting. Elements beyond Kr have scalar-relativistic core potentials, and lighter ones no relativity.", "search": "The learned potential OrbMol-v2 searched each molecule's shapes, conformers and spins. It sought the path from random guesses with the bonds half made, and by drawing the free molecules together, and followed each saddle down on both sides. Isomers of one complex are taken to interconvert freely.", "structures": "The lowest few forms of each molecule and the lowest path's saddles were relaxed in ωB97X-D3(BJ), in def2-TZVP with def2-SVP on C and H. So were that path's intermediates, and the reactants' complex and the deepest one where the potential binds them by over 34 kJ/mol, in one whole spin. That functional also gave the harmonic vibrations (by finite differences), the dipoles, the Mayer bond orders and the Hirshfeld charges, whose free atoms are spherical, spin-restricted Hartree–Fock ones.", "energies": "Single points on those structures in def2-TZVPD, with no counterpoise correction. ωB97M-V is the main method, and each molecule has the spin that is lowest in it. Open shells are unrestricted, and so is a singlet saddle, pair's complex or molecule with a partly filled d shell, where ωB97X-D3(BJ) finds that lower. Those states were tested for stability only in that functional, from which the others start. The d⁰ molecules of Cr, Ru and Os were tested too, unless a doubt says otherwise, but are taken as open shells only where all four functionals prefer that by 8 kJ/mol or more, since exact exchange favours it. Other singlet molecules are restricted and untested. r²SCAN has no exact exchange, and usually puts barriers too low. Spin–orbit coupling is left out, but for the levels of free O, OH and halogen atoms, which are from separate first-order PBE0 runs in our DFT code.", "thermal_terms": "Ideal gases at 1 bar, of rigid rotors with unscaled harmonic vibrations, each in one conformer. The entropy of modes under about 100 cm⁻¹ is damped by Grimme's formula. All the methods share these terms.", "rates": "Transition-state theory from the free reactants over each saddle, with Eckart's tunnelling. That is in series with their meeting, as hard spheres 5 Å across, and with the products' parting, by detailed balance with such a meeting (or for a single product, with its falling apart at kT/h). They're forward rates, in the limit of high pressure, with any complex in a steady state. An error of 10 kJ/mol changes one eightfold at 300 °C. The shared entropies' error can be tenfold too, and isn't in the spread."}, "known_errors": ["Against measurements on small molecules, ωB97M-V missed three of our five marks. Its reaction enthalpies are off by 7 kJ/mol on average (8%) in 27 cases with no transition metal, which passed, and by 20 (24%) in 14 with one, which missed. Its 16 rates of abstraction are off threefold on average, which passed. Its 12 other rates are off twentyfold, and their changes between like cases by 106%, which missed. The worst are its only two of transition metals: Ti(NMe2)4 with NH3 is ten million times too slow, for no known reason, and Fe(CO)4 with H2, which changes spin, 20,000 times too fast. Its 20 activation energies are off by 7 kJ/mol (42%), which missed. In that order CCSD(T), which lacks that Ti case, is off by 6%, 16%, elevenfold, eightfold and 21%. Four more cases have no calculated rate. Nearly all the rates are of silanes and germanes, and none is of Mo, W, Ru, Rh or Ir, nor of an exchange between centres, a silylation, an addition to an oxo or a transfer of O.", "In 47 random cases with a rate, most of them small, a separate search from other random starts gave one over ten times higher in 1 (2%), by 300,000 times, and over ten times lower in 2.", "DFT refines only the potential's lowest saddle for a stage, unless that fails. "], "molecules": {"Ti(CH3)Cl3": {"spin": "singlet", "reacting_bonds": ["Ti–Cl 2.17 Å, order 1.15"], "dipole_D": 1.74, "symmetry_number": 3}, "(CH3)3CNH2": {"spin": "singlet", "reacting_bonds": ["H–N 1.02 Å, order 0.99"], "dipole_D": 1.29, "symmetry_number": 1}, "Ti((CH3)3CNH)(CH3)Cl2": {"spin": "singlet", "reacting_bonds": ["Ti–N 1.84 Å, order 1.21"], "dipole_D": 3.73, "symmetry_number": 1}, "HCl": {"spin": "singlet", "reacting_bonds": ["H–Cl 1.28 Å, order 0.99"], "dipole_D": 1.26, "symmetry_number": 1}}, "reaction_enthalpy_at_298_K_kJ_mol": {"ωB97M-V": 53.1, "PW6B95-D3(BJ)": 56.1, "PBE0-D3(BJ)": 55.1, "r²SCAN-D4": 59.7, "range": "6.6 kJ/mol, 12% of their mean size", "signs": "agree"}, "of_which_zero_point_kJ_mol": -13.5, "reaction_entropy_at_298_K_J_mol_K": -18.9, "ωB97M-V_reaction_free_energy_at_1_bar_kJ_mol": {"100 °C": 60.9, "200 °C": 63.6, "300 °C": 66.3, "400 °C": 69.0}, "paths": [{"whole_spin": "singlet", "tries": 160, "path": "The lowest found. A lower one may exist.", "stages": [{"saddle_between": "the reactants' complex and the products' complex, by descents on the potential, whose saddle is like this one", "imaginary_mode_cm-1": "607i", "enthalpy_over_the_free_reactants_at_298_K_kJ_mol": {"ωB97M-V": 56.9, "PW6B95-D3(BJ)": 55.7, "PBE0-D3(BJ)": 44.3, "r²SCAN-D4": 44.7, "range": "12.6 kJ/mol, 25% of their mean size", "signs": "agree"}, "of_which_zero_point_kJ_mol": -12.7, "entropy_at_298_K_J_mol_K": -169.3, "parting": ["Ti–Cl 3.23 Å, order 0.21", "H–N 1.42 Å, order 0.25"], "forming": ["Ti–N 1.94 Å, order 0.88", "H–Cl 1.46 Å, order 0.68"], "charge_on_the_first_reactants_atoms_e": -0.16, "structure_Å": "Ti 0.00 0.00 0.00; C 0.75 0.38 -1.83; H 0.27 1.30 -2.19; H 0.53 -0.47 -2.50; H 1.84 0.51 -1.74; Cl -0.70 3.16 -0.12; Cl -2.17 -0.21 -0.12; Cl 0.85 -1.98 0.40; C 1.75 0.25 3.35; H 2.76 0.62 3.13; H 1.66 -0.77 2.95; H 1.64 0.21 4.45; C 0.69 1.17 2.75; C 0.85 2.60 3.28; H 0.09 3.27 2.86; H 0.75 2.61 4.38; H 1.84 3.00 3.03; C -0.72 0.65 3.05; H -1.48 1.26 2.56; H -0.91 0.67 4.14; H -0.84 -0.40 2.72; N 0.85 1.19 1.27; H 1.82 1.40 1.02; H 0.13 2.28 0.69"}], "lowest_complexes_found": [{"what": "the reactants' complex", "enthalpy_over_the_free_reactants_at_298_K_kJ_mol": {"ωB97M-V": -68.6, "PW6B95-D3(BJ)": -70.5, "PBE0-D3(BJ)": -69.2, "r²SCAN-D4": -62.7, "range": "7.8 kJ/mol, 12% of their mean size", "signs": "agree"}, "entropy_at_298_K_J_mol_K": -188.3, "parting": ["Ti–Cl 2.28 Å, order 1.01", "H–N 1.02 Å, order 0.94"], "forming": ["Ti–N 2.22 Å, order 0.48", "H–Cl 2.57 Å, order 0.02"], "charge_on_the_first_reactants_atoms_e": -0.28}]}], "rates": {"°C": [100, 200, 300, 400], "log10_rate_constant_cm3_per_molecule_and_s": {"ωB97M-V": [-23.3, -21.6, -20.5, -19.7], "PW6B95-D3(BJ)": [-23.1, -21.5, -20.4, -19.6], "PBE0-D3(BJ)": [-21.6, -20.3, -19.4, -18.7], "r²SCAN-D4": [-21.7, -20.3, -19.4, -18.7], "range": [1.7, 1.3, 1.1, 1.0]}, "ωB97M-V_log10_chance_per_collision": [-13.8, -12.1, -11.0, -10.3], "ωB97M-V_limited_at_300_°C_by": "a saddle", "ωB97M-V_tunnelling_factor_at_the_highest_saddle": [1.3, 1.2, 1.1, 1.1]}, "run_times": ["search over shapes, conformers and spins, with the learned potential OrbMol-v2, 4 runs (2 to 22 atoms): 10 to 77 s each on 4 vCPUs (AMD EPYC, Intel Xeon).", "ωB97X-D3(BJ) relaxations and vibrations, and single points in four functionals, in PySCF, 2 runs (8 to 22 atoms): 237 to 1,899 s each on 8 vCPUs (AMD EPYC).", "ωB97X-D3(BJ) relaxations and vibrations, and single points in four functionals, in PySCF, 2 runs (2 to 16 atoms): 8 to 340 s each on 4 vCPUs (AMD EPYC).", "search for a reaction's path, with the learned potential OrbMol-v2, 2 runs (24 atoms): 717 to 959 s each on 16 vCPUs (AMD EPYC, Intel Xeon).", "ωB97X-D3(BJ) saddle search and vibrations, and single points in four functionals, in PySCF (24 atoms): 1,972 s on 16 vCPUs (AMD EPYC).", "ωB97X-D3(BJ) relaxation of a complex, its vibrations, and single points in four functionals, in PySCF (24 atoms): 2,270 s on 16 vCPUs (AMD EPYC)."]}